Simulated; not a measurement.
{"series": "Reactions of SiF4 in the gas: abstraction at Si–F", "what_changes": "the other molecule", "about": "These values are gathered from the members' own records, and the series may have further members that aren't given here. A pair of members is compared in the methods that have both. The methods disagree on it if two put it in opposite orders, each by more than any stated margin, and it's otherwise too close to tell if one is within that margin. Signs are counted likewise. A percentage is null where the mean size is within the margin. Agreement between methods doesn't show that they're right.", "quantities": [{"quantity": "the reaction's enthalpy at 298 K, in kJ/mol", "methods_and_checks": ["Single points in def2-TZVPD in PySCF, on ωB97X-D3(BJ) structures (or in a few cases ωB97X-V's) that the learned potential OrbMol-v2 proposed, with harmonic thermal terms. Each is one reaction of free molecules in the gas, which was listed by rule, and the pair may react faster in another way. Against measurements on small molecules, ωB97M-V missed three of our five marks. Its reaction enthalpies are off by 7 kJ/mol on average (8%) in 27 cases with no transition metal, which passed, and by 20 (24%) in 14 with one, which missed. Its 16 rates of abstraction are off threefold on average, which passed. Its 12 other rates are off twentyfold, and their changes between like cases by 106%, which missed. The worst are its only two of transition metals: Ti(NMe2)4 with NH3 is ten million times too slow, for no known reason, and Fe(CO)4 with H2, which changes spin, 20,000 times too fast. Its 20 activation energies are off by 7 kJ/mol (42%), which missed. In that order CCSD(T), which lacks that Ti case, is off by 6%, 16%, elevenfold, eightfold and 21%. Four more cases have no calculated rate. Nearly all the rates are of silanes and germanes, and none is of Mo, W, Ru, Rh or Ir, nor of an exchange between centres, a silylation, an addition to an oxo or a transfer of O."], "members": [{"member": "SiF4 + CH3 → SiF3 + CH3F", "ωB97M-V": 220.1, "PW6B95-D3(BJ)": 206.7, "PBE0-D3(BJ)": 204.2, "r²SCAN-D4": 223.0}, {"member": "SiF4 + GeH3 → SiF3 + GeH3F", "ωB97M-V": 156.6, "PW6B95-D3(BJ)": 144.8, "PBE0-D3(BJ)": 143.0, "r²SCAN-D4": 146.9}, {"member": "SiF4 + H → SiF3 + HF", "ωB97M-V": 123.1, "PW6B95-D3(BJ)": 113.4, "PBE0-D3(BJ)": 108.4, "r²SCAN-D4": 112.9}, {"member": "SiF4 + SiCl3 → SiF3 + SiCl3F", "ωB97M-V": 36.7, "PW6B95-D3(BJ)": 40.8, "PBE0-D3(BJ)": 39.6, "r²SCAN-D4": 39.6}, {"member": "SiF4 + SiH3 → SiF3 + SiH3F", "ωB97M-V": 54.4, "PW6B95-D3(BJ)": 50.6, "PBE0-D3(BJ)": 53.7, "r²SCAN-D4": 56.7}], "agreement": {"margin": 4.0, "all methods": {"on_each_member's_sign": {"agree": 5, "disagree": 0}, "on_each_pair's_order": {"agree": 10, "disagree": 0}}, "PW6B95-D3(BJ) against ωB97M-V": {"on_each_member's_sign": {"agree": 5, "disagree": 0}, "on_each_pair's_order": {"agree": 10, "disagree": 0}, "mean_difference": -6.92, "mean_absolute_difference_as_percent_of_the_mean_size": 7.2, "mean_absolute_difference_in_changes_between_members_as_percent_of_their_mean_size": 9.2}, "PBE0-D3(BJ) against ωB97M-V": {"on_each_member's_sign": {"agree": 5, "disagree": 0}, "on_each_pair's_order": {"agree": 10, "disagree": 0}, "mean_difference": -8.4, "mean_absolute_difference_as_percent_of_the_mean_size": 8.1, "mean_absolute_difference_in_changes_between_members_as_percent_of_their_mean_size": 11.0}, "r²SCAN-D4 against ωB97M-V": {"on_each_member's_sign": {"agree": 5, "disagree": 0}, "on_each_pair's_order": {"agree": 10, "disagree": 0}, "mean_difference": -2.36, "mean_absolute_difference_as_percent_of_the_mean_size": 4.7, "mean_absolute_difference_in_changes_between_members_as_percent_of_their_mean_size": 8.3}}}, {"quantity": "the enthalpy of the fastest path's highest saddle over the free reactants at 298 K, in kJ/mol", "methods_and_checks": ["Single points in def2-TZVPD in PySCF, on ωB97X-D3(BJ) structures (or in a few cases ωB97X-V's) that the learned potential OrbMol-v2 proposed, with harmonic thermal terms. Each is one reaction of free molecules in the gas, which was listed by rule, and the pair may react faster in another way. Against measurements on small molecules, ωB97M-V missed three of our five marks. Its reaction enthalpies are off by 7 kJ/mol on average (8%) in 27 cases with no transition metal, which passed, and by 20 (24%) in 14 with one, which missed. Its 16 rates of abstraction are off threefold on average, which passed. Its 12 other rates are off twentyfold, and their changes between like cases by 106%, which missed. The worst are its only two of transition metals: Ti(NMe2)4 with NH3 is ten million times too slow, for no known reason, and Fe(CO)4 with H2, which changes spin, 20,000 times too fast. Its 20 activation energies are off by 7 kJ/mol (42%), which missed. In that order CCSD(T), which lacks that Ti case, is off by 6%, 16%, elevenfold, eightfold and 21%. Four more cases have no calculated rate. Nearly all the rates are of silanes and germanes, and none is of Mo, W, Ru, Rh or Ir, nor of an exchange between centres, a silylation, an addition to an oxo or a transfer of O."], "members": [{"member": "SiF4 + CH3 → SiF3 + CH3F", "ωB97M-V": 272.6, "PW6B95-D3(BJ)": 254.9, "PBE0-D3(BJ)": 254.8, "r²SCAN-D4": 248.7}, {"member": "SiF4 + GeH3 → SiF3 + GeH3F", "ωB97M-V": 164.2, "PW6B95-D3(BJ)": 151.1, "PBE0-D3(BJ)": 147.7, "r²SCAN-D4": 146.3}, {"member": "SiF4 + H → SiF3 + HF", "ωB97M-V": 180.6, "PW6B95-D3(BJ)": 173.0, "PBE0-D3(BJ)": 164.9, "r²SCAN-D4": 155.1}, {"member": "SiF4 + SiCl3 → SiF3 + SiCl3F", "ωB97M-V": 125.7, "PW6B95-D3(BJ)": 121.3, "PBE0-D3(BJ)": 118.7, "r²SCAN-D4": 114.1}, {"member": "SiF4 + SiH3 → SiF3 + SiH3F", "ωB97M-V": 114.5, "PW6B95-D3(BJ)": 105.5, "PBE0-D3(BJ)": 105.7, "r²SCAN-D4": 104.2}], "agreement": {"margin": 4.0, "all methods": {"on_each_member's_sign": {"agree": 5, "disagree": 0}, "on_each_pair's_order": {"agree": 10, "disagree": 0}}, "PW6B95-D3(BJ) against ωB97M-V": {"on_each_member's_sign": {"agree": 5, "disagree": 0}, "on_each_pair's_order": {"agree": 10, "disagree": 0}, "mean_difference": -10.4, "mean_absolute_difference_as_percent_of_the_mean_size": 6.0, "mean_absolute_difference_in_changes_between_members_as_percent_of_their_mean_size": 8.6}, "PBE0-D3(BJ) against ωB97M-V": {"on_each_member's_sign": {"agree": 5, "disagree": 0}, "on_each_pair's_order": {"agree": 10, "disagree": 0}, "mean_difference": -13.2, "mean_absolute_difference_as_percent_of_the_mean_size": 7.7, "mean_absolute_difference_in_changes_between_members_as_percent_of_their_mean_size": 7.9}, "r²SCAN-D4 against ωB97M-V": {"on_each_member's_sign": {"agree": 5, "disagree": 0}, "on_each_pair's_order": {"agree": 10, "disagree": 0}, "mean_difference": -17.8, "mean_absolute_difference_as_percent_of_the_mean_size": 10.4, "mean_absolute_difference_in_changes_between_members_as_percent_of_their_mean_size": 11.5}}}]}